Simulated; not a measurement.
{"material": "amorphous Ga₁₅Te₇₃.₁S₁₁.₉", "family": "chalcogenide glasses", "design": {"Ge": 0, "As": 0, "Sb": 0, "Si": 0, "Ga": 15, "chalcogens": {"Te": 86, "S": 14}}, "nominal_atomic_percent": {"Ga": 15, "Te": 73.1, "S": 11.9}, "method": "One small cell of this glass, which a learned potential quenched from the melt. r²SCAN-D3 in the DFT code relaxed the atoms without spin, in a cell whose volume the potential had set, and HSE06 was run on the result. A gap lies between a cell's highest filled and lowest empty levels at Γ. The gap without tail states leaves about four orbitals per hundred atoms out of each band. The formation energy is from the elements' crystals, with no correction. The quench is many orders of magnitude faster than any real melt's, and the glass has no hydrogen or pores, so a deposited film may be denser or lighter. This composition may crystallise or unmix when it is really melted. In tests r²SCAN-D3 lowered the potential's resting cells by 20 to 75 meV/atom, so the potential's structures are approximate.", "check_against_measurements": "None of these values has been checked against measurements.", "atoms_in_the_cell": {"Ga": 12, "S": 9, "Te": 58}, "shows_crystalline_order": false, "formation_energy_ev_per_atom": -0.12, "r2scan_gap_ev": 0.171, "r2scan_gap_without_tail_states_ev": 0.96, "hse06_gap_ev": 0.269, "hse06_gap_without_tail_states_ev": 1.286, "relaxation": {"converged": true, "steps": 36, "energy_change_ev": -3.97, "largest_force_left_ev_per_angstrom": 0.041}, "structure_from_the_learned_potential": {"cubic_cell_side_angstrom": 13.853, "positions_angstrom": {"Ga": [[6.51, 4.259, 10.544], [0.504, 12.432, 9.162], [8.078, 1.355, 4.579], [5.903, 7.585, 8.6], [0.079, 4.694, 10.528], [0.371, 7.787, 12.084], [0.406, 1.298, 11.502], [2.943, 9.717, 9.845], [3.333, 13.477, 9.856], [3.573, 6.22, 11.259], [10.277, 12.372, 4.598], [2.975, 3.086, 9.078]], "S": [[9.149, 13.746, 3.251], [2.641, 1.605, 10.855], [13.035, 0.276, 9.902], [12.878, 6.649, 10.713], [2.679, 8.304, 11.682], [5.802, 6.513, 10.689], [2.111, 11.7, 10.788], [13.79, 3.377, 12.371], [2.236, 5.202, 9.668]], "Te": [[5.385, 10.104, 9.009], [13.197, 10.192, 12.388], [10.394, 5.041, 3.045], [8.978, 8.805, 3.181], [5.2, 1.87, 2.355], [0.1, 2.759, 2.489], [7.604, 3.234, 2.772], [11.449, 3.051, 4.644], [6.038, 0.261, 5.812], [2.087, 1.301, 1.121], [11.472, 8.049, 5.706], [8.441, 1.368, 13.256], [0.384, 13.49, 13.563], [9.139, 2.942, 6.483], [11.754, 13.634, 6.406], [5.89, 13.758, 10.124], [5.696, 3.245, 12.831], [2.329, 13.317, 7.456], [3.775, 11.558, 0.946], [11.835, 1.163, 1.521], [12.158, 5.725, 7.324], [10.831, 9.332, 13.457], [2.045, 8.716, 1.413], [13.162, 10.268, 8.275], [9.59, 13.088, 11.808], [11.034, 2.602, 13.143], [12.263, 11.282, 3.217], [3.868, 2.696, 4.79], [4.277, 6.773, 6.742], [7.908, 6.154, 0.394], [1.65, 8.735, 7.838], [1.549, 8.691, 4.123], [9.854, 6.154, 12.276], [9.153, 4.093, 10.418], [8.382, 7.423, 7.78], [6.132, 11.569, 11.824], [3.875, 10.095, 4.851], [12.698, 3.148, 8.718], [0.049, 12.873, 4.785], [6.692, 8.583, 13.393], [9.152, 1.303, 8.782], [12.484, 6.993, 3.37], [2.736, 4.851, 3.416], [10.085, 11.881, 0.431], [7.925, 12.804, 7.464], [5.809, 13.389, 0.187], [5.493, 3.086, 8.436], [6.443, 6.321, 5.058], [1.36, 2.7, 6.931], [6.691, 9.842, 1.984], [10.391, 11.243, 8.892], [3.509, 4.859, 13.444], [0.737, 5.356, 6.014], [8.649, 10.503, 5.438], [9.485, 8.83, 9.908], [3.36, 12.454, 3.526], [5.101, 6.204, 2.619], [0.604, 6.465, 0.521]]}}, "structure_relaxed_by_dft": {"cubic_cell_side_angstrom": 13.853, "positions_angstrom": {"Ga": [[6.279, 4.144, 10.53], [0.463, 12.577, 9.446], [8.129, 1.304, 4.662], [5.9, 7.49, 8.47], [13.735, 4.781, 10.561], [0.42, 7.928, 12.044], [0.344, 1.45, 11.699], [2.918, 9.87, 9.656], [3.355, 13.594, 10.026], [3.493, 6.215, 11.249], [10.125, 12.063, 5.006], [2.888, 3.041, 9.27]], "S": [[9.735, 0.01, 3.78], [2.572, 1.637, 11.089], [12.95, 0.308, 10.225], [12.958, 6.864, 10.616], [2.678, 8.375, 11.465], [5.651, 6.405, 10.539], [2.165, 11.766, 10.872], [13.701, 3.526, 12.423], [2.095, 5.14, 9.719]], "Te": [[5.422, 10.056, 9.002], [13.235, 10.298, 12.328], [10.914, 5.93, 1.787], [9.045, 8.514, 3.732], [4.95, 2.997, 2.53], [0.136, 3.013, 2.568], [7.8, 3.201, 2.87], [10.892, 3.614, 3.287], [6.028, 13.852, 5.522], [2.317, 1.591, 1.124], [11.914, 8.463, 5.218], [8.486, 1.042, 0.025], [0.378, 13.758, 0.035], [8.824, 2.91, 6.636], [12.147, 12.855, 6.628], [5.853, 13.752, 10.571], [5.711, 3.156, 12.878], [2.255, 13.373, 7.578], [3.797, 12.112, 0.659], [11.953, 1.409, 1.381], [12.146, 5.299, 6.763], [10.785, 9.37, 13.204], [2.593, 9.143, 0.91], [12.978, 10.464, 8.598], [9.256, 13.157, 11.406], [10.666, 2.614, 13.058], [11.79, 10.613, 3.401], [3.585, 2.512, 5.118], [4.322, 6.897, 6.492], [7.606, 5.777, 0.084], [1.538, 9.322, 7.549], [2.001, 9.385, 3.643], [9.67, 5.932, 11.912], [8.878, 3.911, 10.231], [8.407, 7.112, 7.874], [6.067, 11.233, 11.832], [4.161, 10.799, 4.574], [12.272, 3.482, 8.8], [13.766, 12.364, 4.433], [7.456, 8.615, 13.726], [9.62, 0.742, 8.131], [13.146, 7.072, 2.996], [2.196, 4.755, 4.119], [9.85, 12.104, 0.026], [7.526, 12.783, 7.616], [6.593, 12.153, 0.729], [5.34, 2.801, 8.528], [6.383, 5.549, 5.101], [1.389, 2.298, 7.21], [6.514, 8.94, 2.467], [10.047, 11.349, 9.392], [3.508, 4.893, 13.467], [1.101, 5.453, 6.608], [8.47, 10.3, 5.87], [9.274, 8.339, 10.192], [3.293, 13.177, 3.184], [5.408, 6.113, 2.564], [1.098, 6.675, 0.432]]}}, "run_times": ["a learned potential's quench at 0.5 K/ps in LAMMPS, 4 melts to a run, 4 runs (399 to 401 atoms): 6,390 to 7,494 s each on 4 vCPUs (AMD EPYC).", "a learned potential's quench of 6 small cells in LAMMPS (81 atoms): 294 s on 4 vCPUs (AMD EPYC).", "r²SCAN-D3 relaxation, 6 runs (79 to 81 atoms): 417 to 744 s each on 16 vCPUs (AMD EPYC, Intel Xeon).", "r²SCAN-D3 single point, 6 runs (79 to 81 atoms): 9 to 40 s each on 16 vCPUs (AMD EPYC, Intel Xeon).", "HSE06 single point, 6 runs (79 to 81 atoms): 26 to 56 s each on 16 vCPUs (AMD EPYC)."]}